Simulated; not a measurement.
{"material": "I4/mmm WSi₂(110) on R-3m Bi₂Te₃(0001)", "family": "metals on semiconductors and insulators", "design": {"substrate": "Bi2Te3", "film": "WSi2", "fit": 1}, "method": "One abrupt interface between two stoichiometric slabs in vacuum, at 0 K, with the film strained to the substrate. Indices are on the axes of each space group's standard setting. Each crystal was relaxed beforehand in r²SCAN+rVV10 in VASP. The learned potential PET-MAD ranked its faces and endings, and with D3 chose the arrangement, and but for magnetic metals and some other magnets set the film's thinning and inner displacements and each slab's far face, which DFT holds as they are. r²SCAN+rVV10 in our DFT code (PAW, 480 eV, dipole correction) relaxed up to 6 Å on each side of the interface, and the same atoms of each slab alone, for up to three pairs of endings. The values are those of the pair with the highest work of separation less the cost of its two cuts, which is the potential's less what the bare slabs gain in DFT. Band edges are those of the unstrained bulk crystals in HSE06, plus any spin–orbit shift, lined up by the atoms' potentials in each slab's middle, and followed to the interface along any field there. The spin–orbit shifts of Bi₂Te₃ are HSE06's own, on that build. They're how far the whole zone's edges move, against the mean potential, when the coupling is turned on.", "check_against_measurements": {"summary": "The barriers were compared with published measurements on 249 pairs, whatever face was measured and with a pair's two barriers related by its measured gap, and were 0.45 eV off for electrons and 0.53 for holes (root mean square), with the largest misses on wide gaps. Their differences between two substrates under one metal beat predicting none, though for electrons only narrowly without the gaps of over 5 eV, but those between two metals on one substrate didn't: they were 0.44 eV off against 0.38, though 70% of those measured at 0.2 eV or more had the right sign. The works were compared with those of 62 pairs, mostly from liquid drops on ceramics or glass and then raised by 28% (the median by which the solid metals' calculated surface energies exceed their liquids' measured surface tensions), and were 0.76 J/m² too high on average, most of all on nitrides, SiC and diamond, and their differences were worse than predicting none (1.04 against 0.54 J/m²). The dipole is unchecked. Where two metals' barriers were calculated to differ by 0.65 eV or more, the measured difference was typically a third of that, so a ranking of metals is the calculation's, and may not hold in real contacts. The 25 electron barriers that were calculated at 0.6 eV or less, with 1.5 eV or more for holes, were 0.5 eV too low on average. About a fifth of the library was added after this comparison: most of its magnets, ordered alloys and semimetals, every crystal of over 24 atoms, and those with Pr, Nd or a noble gas. Eleven electron barriers with those metals, seven of them Cr's, were then 0.77 eV off, or 0.43 without Cr on BN, which was 2.2 eV too low. Three more were stopped unfinished.", "properties": {"electron barrier": {"bar": "missed, with an error in a change of substrate of 0.63 eV, against a bar of 0.40 and 1.31 for predicting no change", "least_change_taken_as_resolved": "0.65 eV"}, "hole barrier": {"bar": "missed, with an error in a change of substrate of 0.80 eV, against a bar of 0.40 and 1.71 for predicting no change", "least_change_taken_as_resolved": "0.8 eV"}}, "failed": {"a barrier's change between two metals on one substrate": "an error of 0.44 eV, against a bar of 0.40 and 0.38 for predicting no change", "work of separation": "an error in a change of 1.04 J/m², against a bar of 0.45 and 0.54 for predicting no change"}}, "known_limit": "Against measurements of liquid metals on crystals with a gap, this method's works of separation did worse than predicting no change. They are those of ideal, clean faces, and can be many times the measured ones, above all on diamond, SiC and nitrides. Our DFT code often warns that a k-mesh, which is shifted off Γ, lacks the crystal's symmetry. For 107 bulk crystals with that warning, the HSE06 gaps were within 0.1 eV of VASP's. Its effect on the slabs is untested.", "warnings": ["Nothing tests how far the two crystals would react in time, or whether this interface could be grown. Other faces, endings or oxygen contents can give very different values."], "caution": "Some of these results are doubtful; see the notes after them.", "substrate": {"formula": "Bi2Te3", "space_group": "R-3m", "lattice_lengths_A": [4.393, 4.393, 31.582], "face": "(0001)", "cells_in_the_ending": 1, "outer_planes_before_relaxing": "Te, Bi at 1.7 Å", "on_the_relaxed_bare_face": "each element's outermost atom lies at a depth of 0.0 Å for Te and 1.7 Å for Bi", "hse06_gap_eV": 0.08, "r2scan_rvv10_gap_without_spin_orbit_coupling_eV": 0.72, "spin_orbit_coupling_included": true, "bare_ionisation_energy_eV": 5.29, "bare_electron_affinity_eV": 5.21}, "film": {"formula": "WSi2", "space_group": "I4/mmm", "lattice_lengths_A": [3.204, 3.204, 7.795], "face": "(110)", "cells_in_the_ending": 1, "outer_planes_before_relaxing": "WSi₂, WSi₂ at 2.3 Å", "on_the_relaxed_bare_face": "each element's outermost atom lies at a depth of 0.0 Å for Si and 0.2 Å for W", "note": "The lattice lengths are the unstrained crystal's, and the bare levels the strained film's.", "bare_work_function_eV": 4.31}, "fit": "1 cell of WSi₂(110) on 1 of Bi₂Te₃(0001), with [1-1-1] along [1-210], in 16.7 Å² and 33 atoms; the film is strained by −2.4% and −3.0% in the plane and +0.7% along its normal", "values": {"electron_barrier_eV": null, "hole_barrier_eV": null, "work_of_separation_J_per_m2": 1.38, "shortest_distance_across_A": 2.76, "interface_dipole_eV": null}, "standard_errors": {"electron_barrier_eV": null, "hole_barrier_eV": null, "interface_dipole_eV": null}, "definitions": {"electron_barrier_eV": "The substrate's conduction edge less the Fermi level.", "hole_barrier_eV": "The Fermi level less the substrate's valence edge.", "work_of_separation_J_per_m2": "The energy to part the interface into two relaxed slabs, with the film still strained.", "shortest_distance_across_A": "The shortest distance between an atom of the substrate and one of the film.", "interface_dipole_eV": "How far joining raises the film's levels against the substrate's, from where a common vacuum level puts them.", "standard_errors": "Rough allowances for tied endings, a field in a slab, charge in r²SCAN's bands or a semimetal's gap on the k-mesh. They aren't statistical, and leave out the method's own error."}, "search": ["the learned potential PET-MAD, with D3's dispersion, relaxed 32 placings, and has a work of separation of 1.75 J/m² for this one", "Bi₂Te₃ ends, before relaxing and in one cell of its face, in Te, Bi at 1.7 Å", "WSi₂ ends, before relaxing and in one cell of its face, in WSi₂, WSi₂ at 2.3 Å"], "other_endings": [], "bonding": "shortest distance across 2.76 Å (W–Te, the film's atom first); contacts within 1.17 times their covalent radii and 0.7 Å of both atoms' shortest: W–Te 6.0 per nm² at 2.76 Å", "structure": {"cell_A": [[4.393, 0.0, 0.0], [-2.197, 3.805, 0.0], [0.0, 0.0, 56.0]], "symbols": "Te Bi Te Bi Te Te Bi Te Bi Te Te Bi Te Bi Te W Si Si W Si Si W Si Si W Si Si W Si Si W Si Si", "substrate_atoms": 15, "positions_from_the_learned_potential_A": [[0.01, 0.0, 6.65], [2.2, 1.27, 8.35], [0.0, 2.54, 10.42], [0.0, 0.0, 12.45], [2.2, 1.27, 14.17], [0.0, 2.54, 17.19], [2.2, 3.8, 18.9], [2.2, 1.27, 20.94], [0.0, 2.54, 22.98], [2.2, 3.8, 24.7], [2.2, 1.27, 27.71], [-0.0, 2.54, 29.43], [2.19, 3.8, 31.51], [2.18, 1.26, 33.5], [-0.01, 2.54, 35.26], [1.1, 0.63, 49.16], [-1.08, 1.91, 49.35], [1.08, 3.16, 49.35], [0.0, 2.54, 46.94], [2.19, 3.8, 47.02], [2.2, 1.27, 47.02], [1.1, 0.64, 44.72], [-1.1, 1.9, 44.72], [1.1, 3.17, 44.72], [-0.0, 2.54, 42.45], [2.2, 3.8, 42.46], [2.2, 1.27, 42.46], [1.1, 0.64, 40.22], [3.29, 1.9, 40.17], [1.1, 3.17, 40.17], [0.0, 2.54, 37.96], [0.02, 0.01, 37.87], [2.19, 1.26, 37.9]], "relaxed_positions_A": [[0.01, 0.0, 6.65], [2.2, 1.27, 8.35], [0.0, 2.54, 10.42], [0.0, 0.0, 12.45], [2.2, 1.27, 14.17], [0.0, 2.54, 17.19], [2.2, 3.8, 18.9], [2.2, 1.27, 20.94], [0.0, 2.54, 22.98], [2.2, 3.8, 24.7], [2.2, 1.27, 27.71], [0.0, 2.54, 29.43], [2.17, 3.82, 31.49], [2.16, 1.28, 33.49], [-0.02, 2.56, 35.22], [1.1, 0.64, 49.23], [-1.08, 1.92, 49.43], [1.08, 3.17, 49.42], [-0.0, 2.55, 47.01], [2.19, 3.81, 47.09], [2.2, 1.28, 47.09], [1.09, 0.65, 44.79], [-1.1, 1.91, 44.79], [1.09, 3.18, 44.79], [-0.0, 2.55, 42.5], [2.19, 3.82, 42.5], [2.19, 1.28, 42.5], [1.09, 0.65, 40.23], [3.29, 1.91, 40.2], [1.1, 3.18, 40.2], [-0.0, 2.55, 37.98], [0.01, 0.02, 37.91], [2.18, 1.27, 37.92]], "largest_force_eV_per_A": 0.017}, "notes_on_the_results": {"warnings": ["Spin–orbit coupling may close or invert Bi₂Te₃'s gap, so its edges may be out by a few tenths of an eV.", "The Fermi level has reached r²SCAN's own conduction band, whose carriers hold it back, so the barriers are less sure. The edges are read just behind the relaxed atoms.", "The comparison with measurements had no search of the whole zone, and took every spin–orbit shift from r²SCAN, so it doesn't test how the edges of Bi₂Te₃ are found here."], "why_null": "Values of electron_barrier_eV, hole_barrier_eV and interface_dipole_eV that aren't known to be sound are left out."}, "run_times": ["structure search with the learned potential PET-MAD and D3 (33 atoms): 119 s on 16 vCPUs (AMD EPYC).", "r²SCAN+rVV10 potentials and edges of a bulk crystal in our DFT code (5 atoms): 7 s on 16 vCPUs (AMD EPYC).", "HSE06 band edges of a bulk crystal in our DFT code (5 atoms): 10 s on 16 vCPUs (AMD EPYC).", "r²SCAN+rVV10 relaxation of a slab in our DFT code, 3 runs (15 to 33 atoms): 26 to 75 s each on 16 vCPUs (AMD EPYC, Intel Xeon).", "r²SCAN+rVV10 single point of a slab in our DFT code, 3 runs (15 to 33 atoms): 19 to 51 s each on 16 vCPUs (AMD EPYC, Intel Xeon).", "HSE06 band edges of Bi₂Te₃, at listed points and over the zone, in our DFT code (5 atoms): 14 s on 16 vCPUs (AMD EPYC).", "HSE06 band edges of Bi₂Te₃ over the zone, without and with spin–orbit coupling, each started from r²SCAN, in our DFT code (5 atoms): 174 s on 16 vCPUs (Intel Xeon)."]}